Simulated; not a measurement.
{"material": "Fd-3m ZnGa₂O₄(100) on Amm2 BaTiO₃(100)", "family": "junctions of semiconductors and insulators", "design": {"substrate": "BaTiO3 Amm2", "film": "ZnGa2O4", "fit": 1}, "method": "One abrupt interface between two stoichiometric slabs in vacuum, at 0 K, with the film strained to the substrate. Indices are on the axes of each space group's standard setting. Each crystal was relaxed beforehand in r²SCAN+rVV10 in VASP. The learned potential PET-MAD ranked its faces and endings, and with D3 chose the arrangement, and but for magnetic metals and some other magnets set the film's thinning and inner displacements and each slab's far face, which DFT holds as they are. r²SCAN+rVV10 in our DFT code (PAW, 480 eV, dipole correction) relaxed up to 6 Å on each side of the interface, and the same atoms of each slab alone, for up to three pairs of endings. The values are those of the pair with the highest work of separation less the cost of its two cuts, which is the potential's less what the bare slabs gain in DFT. Band edges are those of the unstrained bulk crystals in HSE06, plus any spin–orbit shift from r²SCAN in VASP, lined up by the atoms' potentials in each slab's middle, and followed to the interface along any field there.", "check_against_measurements": {"summary": "The valence offsets were compared with published measurements on 103 pairs, whatever face was measured, and the conduction offsets on 40, many of them derived from measured gaps. They were 0.91 and 0.93 eV off (root mean square). Half of the valence offsets were within 0.38 eV, but 19 missed by over 1 eV, and the worst by 3.9 eV. Sorted afterwards, those with a face that is said to be made neutral by a partly filled plane, or with a warning of a field, did no better than predicting no change, and those with a gap of over 6 eV were about 1.2 eV off. The work and the dipole are unchecked. About a fifth of the library was added after this comparison: most of its magnets, ordered alloys and semimetals, every crystal of over 24 atoms, and those with Pr, Nd or a noble gas.", "properties": {"valence offset": {"bar": "missed, with a mean error in a change of 0.92 eV, against a bar of 0.35 and 1.76 for predicting no change", "least_change_taken_as_resolved": "0.95 eV"}, "conduction offset": {"bar": "missed, with a mean error in a change of 0.70 eV, against a bar of 0.35 and 1.42 for predicting no change", "least_change_taken_as_resolved": "0.95 eV"}}}, "known_limit": "Our DFT code often warns that a k-mesh, which is shifted off Γ, lacks the crystal's symmetry. For 107 bulk crystals with that warning, the HSE06 gaps were within 0.1 eV of VASP's. Its effect on the slabs is untested.", "warnings": ["Nothing tests how far the two crystals would react in time, or whether this interface could be grown. Other faces, endings or oxygen contents can give very different values."], "caution": "Some of these results are doubtful; see the notes after them.", "substrate": {"formula": "BaTiO3", "space_group": "Amm2", "lattice_lengths_A": [3.972, 5.668, 5.683], "face": "(100)", "cells_in_the_ending": 1, "outer_planes_before_relaxing": "TiO₂, BaO at 2.0 Å", "on_the_relaxed_bare_face": "each element's outermost atom lies at a depth of 0.0 Å for O, 0.1 Å for Ti and 1.9 Å for Ba", "hse06_gap_eV": 3.52, "r2scan_rvv10_gap_without_spin_orbit_coupling_eV": 2.44, "spin_orbit_coupling_included": true, "bare_ionisation_energy_eV": 7.51, "bare_electron_affinity_eV": 4.0}, "film": {"formula": "ZnGa2O4", "space_group": "Fd-3m", "lattice_lengths_A": [8.322, 8.322, 8.322], "face": "(100)", "cells_in_the_ending": 1, "outer_planes_before_relaxing": "GaO₂, Zn at 1.1 Å, Ga₂O₄ at 2.2 Å (the cut goes through a plane of Ga₂O₄, and leaves it partly filled, with GaO₂)", "on_the_relaxed_bare_face": "each element's outermost atom lies at a depth of 0.0 Å for O, 0.6 Å for Ga and 1.3 Å for Zn", "note": "The lattice lengths are the unstrained crystal's, and the bare levels the strained film's.", "hse06_gap_eV": 4.42, "r2scan_rvv10_gap_without_spin_orbit_coupling_eV": 3.2, "spin_orbit_coupling_included": true, "bare_ionisation_energy_eV": 9.13, "bare_electron_affinity_eV": 4.71}, "fit": "1 cell of ZnGa₂O₄(100) on 2 of BaTiO₃(100), with [01-1] along [010], in 32.2 Å² and 113 atoms; the film is strained by −3.4% and −3.7% in the plane and +4.3% along its normal", "values": {"valence_offset_eV": -1.67, "conduction_offset_eV": -0.77, "work_of_separation_J_per_m2": 1.89, "shortest_distance_across_A": 1.84, "interface_dipole_eV": -0.05, "alignment": "staggered (type II), with the lower conduction edge in ZnGa₂O₄ and the higher valence edge in BaTiO₃"}, "standard_errors": {"work_of_separation_J_per_m2": 0.02, "interface_dipole_eV": 0.03}, "definitions": {"valence_offset_eV": "The film's valence edge less the substrate's.", "conduction_offset_eV": "The film's conduction edge less the substrate's.", "work_of_separation_J_per_m2": "The energy to part the interface into two relaxed slabs, with the film still strained.", "shortest_distance_across_A": "The shortest distance between an atom of the substrate and one of the film.", "interface_dipole_eV": "How far joining raises the film's levels against the substrate's, from where a common vacuum level puts them.", "standard_errors": "Rough allowances for tied endings, a field in a slab, charge in r²SCAN's bands or a semimetal's gap on the k-mesh. They aren't statistical, and leave out the method's own error."}, "search": ["the learned potential PET-MAD, with D3's dispersion, relaxed 64 placings of 4 pairs of endings, and has a work of separation of 1.97 J/m² for this one", "BaTiO₃ ends, before relaxing and in one cell of its face, in TiO₂, BaO at 2.0 Å", "ZnGa₂O₄ ends, before relaxing and in one cell of its face, in GaO₂, Zn at 1.1 Å, Ga₂O₄ at 2.2 Å (the cut goes through a plane of Ga₂O₄, and leaves it partly filled, with GaO₂)"], "other_endings": ["in the same DFT with ZnGa₂O₄ ending in another arrangement of the same planes, which ranks 0.00 J/m² behind: valence offset −1.67 eV, conduction offset −0.77 eV, dipole −0.11 eV and work of separation 1.93 J/m², with a bare ionisation energy of 9.07 eV for ZnGa₂O₄ and Ga–O nearest across (its joined cell's furthest atom, of Zn, moved 0.53 Å)", "in the same DFT with BaTiO₃ ending in BaO, TiO₂ at 2.0 Å and ZnGa₂O₄ ending in another arrangement of the same planes, which ranks 0.50 J/m² behind: valence offset −1.64 eV, conduction offset −0.74 eV, dipole +3.52 eV and work of separation 1.44 J/m², with a bare ionisation energy of 3.91 eV for BaTiO₃, a bare ionisation energy of 9.07 eV for ZnGa₂O₄ and Ga–O nearest across (its joined cell's furthest atom, of Zn, moved 0.75 Å)", "another pair of endings ties with the first, in this ranking or in the potential's alone, so its values could have come first"], "bonding": "shortest distance across 1.84 Å (Ga–O, the film's atom first); contacts within 1.17 times their covalent radii and 0.7 Å of both atoms' shortest: Ga–O 3.1 per nm² at 1.84 Å, O–Ti 6.2 per nm² at 2.00–2.12 Å", "structure": {"cell_A": [[-4.003, 4.013, 0.0], [-4.024, -4.013, 0.0], [0.0, 0.0, 53.76]], "symbols": "Ba O Ti O O Ba O Ti O O Ba O Ti O O Ba O Ti O O Ba O Ti O O Ba O Ti O O Ba O Ti O O Ba O Ti O O Ba O Ti O O Ba O Ti O O O O Ga Zn O O Ga Ga O O Zn O O Ga Ga O O Zn O O Ga Ga O O Zn O O Ga Ga O O Zn O O Ga Ga O O Zn O O Ga Ga O O Zn O O Ga Ga O O Zn O O Ga Ga O O Zn Ga O O", "substrate_atoms": 50, "positions_from_the_learned_potential_A": [[-4.01, -0.0, 7.1], [-5.97, -1.95, 7.05], [-2.03, 1.97, 8.94], [-1.97, 0.07, 8.96], [-3.94, 2.05, 8.96], [-4.01, 0.0, 10.99], [-5.97, -1.95, 10.98], [-2.04, 1.97, 12.95], [-1.96, 0.08, 12.95], [-3.93, 2.06, 12.95], [-4.01, 0.01, 14.94], [-5.97, -1.95, 14.94], [-2.04, 1.97, 16.93], [-1.96, 0.08, 16.93], [-3.93, 2.06, 16.93], [-4.01, 0.01, 18.91], [-5.97, -1.95, 18.91], [-2.05, 1.94, 20.92], [-1.95, 0.09, 20.89], [-3.91, 2.06, 20.9], [-4.0, 0.02, 22.94], [-5.97, -1.93, 22.87], [-5.88, -2.13, 24.86], [-1.95, 0.13, 24.74], [-3.95, 2.06, 24.92], [-8.02, -0.0, 7.1], [-1.96, -1.95, 7.05], [-6.04, 1.97, 8.94], [-5.98, 0.07, 8.96], [-3.95, -1.97, 8.96], [-8.02, 0.0, 10.99], [-1.96, -1.95, 10.98], [-6.06, 1.97, 12.95], [-5.97, 0.08, 12.95], [-3.94, -1.96, 12.95], [-8.02, 0.01, 14.94], [-5.96, 2.06, 14.94], [-6.06, 1.97, 16.93], [-5.97, 0.08, 16.93], [-3.94, -1.96, 16.93], [-8.02, 0.01, 18.91], [-5.96, 2.06, 18.91], [-2.08, -2.07, 20.91], [-5.97, 0.1, 20.89], [-3.93, -1.95, 20.89], [-3.99, 3.95, 22.91], [-1.98, -1.95, 22.87], [-6.13, 1.89, 24.81], [-6.02, 0.12, 24.8], [-3.99, -1.94, 24.87], [-4.95, -0.33, 46.15], [-2.02, 0.52, 46.71], [-5.53, -1.99, 46.09], [-3.0, -0.4, 45.4], [-3.79, -3.68, 44.43], [-6.08, -1.63, 44.26], [-5.86, 0.37, 44.42], [-3.96, 2.52, 44.02], [-3.99, 0.56, 43.96], [-1.87, -1.67, 44.28], [-4.9, -2.72, 43.11], [-4.09, 2.4, 42.1], [-5.93, 0.49, 42.2], [-2.03, -1.63, 42.03], [-4.01, 0.41, 42.02], [-3.94, -1.55, 41.89], [-2.05, 0.32, 41.89], [-6.96, -0.56, 40.94], [-3.94, 0.33, 40.01], [-2.06, -1.55, 40.01], [-1.99, 0.4, 39.86], [-4.01, -1.61, 39.86], [-4.07, -3.55, 39.72], [-5.95, -1.68, 39.72], [-5.0, 1.4, 38.77], [-4.07, -1.67, 37.84], [-1.93, 0.46, 37.84], [-6.01, -1.61, 37.69], [-4.01, -3.62, 37.69], [-3.93, 2.46, 37.55], [-6.07, 0.33, 37.55], [-3.0, -0.61, 36.61], [-3.95, -3.68, 35.66], [-6.07, -1.55, 35.67], [-6.01, 0.4, 35.52], [-4.0, 2.4, 35.52], [-4.06, 0.46, 35.38], [-1.94, -1.68, 35.38], [-5.01, -2.61, 34.43], [-4.06, 2.34, 33.49], [-5.94, 0.46, 33.5], [-2.0, -1.61, 33.35], [-4.0, 0.4, 33.35], [-3.94, -1.55, 33.21], [-2.06, 0.33, 33.21], [-6.96, -0.66, 32.3], [-3.94, 0.33, 31.31], [-2.07, -1.54, 31.29], [-2.0, 0.41, 31.2], [-4.03, -1.6, 31.21], [-4.06, -3.57, 31.13], [-5.94, -1.69, 31.01], [-5.02, 1.34, 30.07], [-4.04, -1.76, 29.11], [-1.84, 0.43, 29.16], [-5.94, -1.64, 28.77], [-3.9, -3.71, 29.25], [-3.95, 2.45, 28.77], [-6.08, 0.25, 28.89], [-2.63, -0.96, 28.15], [-3.99, 2.21, 26.77], [-2.17, 2.06, 26.89], [-1.8, -1.74, 26.73]], "relaxed_positions_A": [[-4.01, -0.0, 7.1], [-5.97, -1.95, 7.05], [-2.03, 1.97, 8.94], [-1.97, 0.07, 8.96], [-3.94, 2.05, 8.96], [-4.01, 0.0, 10.99], [-5.97, -1.95, 10.98], [-2.04, 1.97, 12.95], [-1.96, 0.08, 12.95], [-3.93, 2.06, 12.95], [-4.01, 0.01, 14.94], [-5.97, -1.95, 14.94], [-2.04, 1.97, 16.93], [-1.96, 0.08, 16.93], [-3.93, 2.06, 16.93], [-4.01, 0.01, 18.91], [-5.97, -1.95, 18.91], [-2.04, 1.95, 20.89], [-1.95, 0.09, 20.89], [-3.91, 2.05, 20.9], [-4.0, 0.03, 22.93], [-5.96, -1.93, 22.89], [-5.87, -2.12, 24.83], [-1.94, 0.13, 24.76], [-3.95, 2.07, 24.91], [-8.02, -0.0, 7.1], [-1.96, -1.95, 7.05], [-6.04, 1.97, 8.94], [-5.98, 0.07, 8.96], [-3.95, -1.97, 8.96], [-8.02, 0.0, 10.99], [-1.96, -1.95, 10.98], [-6.06, 1.97, 12.95], [-5.97, 0.08, 12.95], [-3.94, -1.96, 12.95], [-8.02, 0.01, 14.94], [-5.96, 2.06, 14.94], [-6.06, 1.97, 16.93], [-5.97, 0.08, 16.93], [-3.94, -1.96, 16.93], [-8.02, 0.01, 18.91], [-5.96, 2.06, 18.91], [-2.07, -2.07, 20.89], [-5.97, 0.09, 20.89], [-3.93, -1.95, 20.9], [-3.98, 3.96, 22.9], [-1.98, -1.95, 22.88], [-6.13, 1.89, 24.8], [-6.02, 0.12, 24.82], [-3.99, -1.92, 24.88], [-4.95, -0.3, 46.17], [-2.02, 0.55, 46.73], [-5.53, -1.96, 46.1], [-3.01, -0.37, 45.42], [-3.79, -3.65, 44.45], [-6.08, -1.6, 44.27], [-5.86, 0.4, 44.44], [-3.96, 2.55, 44.04], [-3.99, 0.59, 43.98], [-1.87, -1.64, 44.29], [-4.9, -2.69, 43.13], [-4.09, 2.42, 42.12], [-5.93, 0.51, 42.22], [-2.03, -1.6, 42.04], [-4.01, 0.44, 42.04], [-3.94, -1.52, 41.91], [-2.05, 0.34, 41.91], [-6.96, -0.53, 40.95], [-3.94, 0.36, 40.02], [-2.06, -1.52, 40.02], [-2.0, 0.42, 39.88], [-4.01, -1.58, 39.88], [-4.07, -3.52, 39.73], [-5.95, -1.65, 39.74], [-5.0, 1.43, 38.79], [-4.07, -1.65, 37.85], [-1.93, 0.48, 37.85], [-6.01, -1.58, 37.71], [-4.01, -3.59, 37.71], [-3.93, 2.49, 37.56], [-6.07, 0.36, 37.56], [-3.0, -0.58, 36.62], [-3.95, -3.65, 35.68], [-6.08, -1.52, 35.68], [-6.01, 0.42, 35.54], [-4.0, 2.43, 35.54], [-4.06, 0.49, 35.39], [-1.94, -1.65, 35.39], [-5.01, -2.58, 34.45], [-4.06, 2.37, 33.51], [-5.94, 0.48, 33.51], [-2.0, -1.58, 33.37], [-4.0, 0.42, 33.37], [-3.94, -1.52, 33.22], [-2.06, 0.36, 33.22], [-6.96, -0.63, 32.3], [-3.94, 0.36, 31.34], [-2.07, -1.52, 31.32], [-2.01, 0.44, 31.21], [-4.03, -1.57, 31.21], [-4.07, -3.54, 31.15], [-5.93, -1.67, 31.04], [-5.0, 1.38, 30.07], [-4.03, -1.73, 29.13], [-1.85, 0.46, 29.2], [-5.94, -1.62, 28.76], [-3.89, -3.68, 29.26], [-3.95, 2.49, 28.79], [-6.08, 0.26, 28.93], [-2.64, -0.91, 28.12], [-4.0, 2.22, 26.75], [-2.18, 2.04, 26.92], [-1.8, -1.75, 26.74]], "largest_force_eV_per_A": 0.026}, "notes_on_the_results": {"warnings": ["ZnGa₂O₄'s bare levels, and so the dipole, are those of its partly filled plane, and may be far from a real surface's. So may the line-up, where the crystals hardly bond.", "The joined cell has rearranged, moving an atom of O in ZnGa₂O₄ by 2.4 Å, and another search could end elsewhere.", "Alone, the slab of ZnGa₂O₄ has rearranged, moving an atom of O by 1.7 Å. Its bare levels are that slab's, and the work is measured against it."]}, "run_times": ["structure search with the learned potential PET-MAD and D3 (113 atoms): 480 s on 16 vCPUs (AMD EPYC).", "r²SCAN+rVV10 potentials and edges of a bulk crystal in our DFT code, 2 runs (5 to 14 atoms): 4 to 17 s each on 16 vCPUs (AMD EPYC, Intel Xeon).", "HSE06 band edges of a bulk crystal in our DFT code, 2 runs (5 to 14 atoms): 18 to 19 s each on 16 vCPUs (Intel Xeon).", "r²SCAN+rVV10 relaxation of a slab in our DFT code, 7 runs (50 to 113 atoms): 48 to 1,120 s each on 16 vCPUs (AMD EPYC, Intel Xeon).", "r²SCAN+rVV10 single point of a slab in our DFT code, 7 runs (50 to 113 atoms): 16 to 224 s each on 16 vCPUs (AMD EPYC, Intel Xeon)."]}